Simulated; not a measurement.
{"property": "nucleation of a metal on a surface: a small cluster, flat against heaped", "metal": "Rh", "atoms": 2, "substrate": "Ta(110)", "series": ["Rh clusters on Ta(110), by the number of atoms", "Clusters of 2 atoms on Ta(110), by the metal", "Clusters of 2 Rh atoms, by the substrate"], "slab": "The slab was cut from the bulk crystal, and its lowest 48 atoms are held. Its cell has 96 atoms.", "method": "Plane-wave PAW DFT, with a dipole correction, a 3×3 k-mesh and 0.15 eV of Gaussian smearing, from which the energies are extrapolated to none. r²SCAN+rVV10 (cutoff 450 eV) chose the structures. RPBE (420 eV) and PBEsol (420 eV) relaxed those again wherever they give a value, with no wider search. Each of these has its own lattice constant. In the DFT code each final energy had a search for lower electronic states with collinear spins, which doesn't try every magnetic order. There is no spin–orbit, zero-point or thermal term, and no vibrations were calculated. The free atom is in each method's lowest state, which needn't be the real atom's.", "search": "The learned potentials PET-MAD-S v1.6.0 and PET-OMat-S v1.0.0 (with D3) relaxed 200 random, grown and altered starts, and any that split or came within 4.3 Å of its periodic image was dropped. r²SCAN+rVV10 at 450 eV on a 2×2 k-mesh shifted off Γ began to relax 6 of their low structures, and went on with 4, of which 3 had the full settings. A potential also chose some of the relaxations' steps, but every structure here ends on DFT's own forces (at most 0.06 eV/Å, or 0.08 in the other relaxed methods).", "definitions": "A cluster is heaped if an atom sits on top of others, or stands over 1.2 Å above one and clearly further from the slab, so an upright one counts. Any other is called flat, and can be tilted, puckered or even three-dimensional. Either may be a saddle. One under which a bond of the slab has parted counts apart, as reacted. Reactions, alloying and defects weren't searched for. But for their difference, the energies are of the lower of flat and heaped, and a positive binding is a gain.", "known_errors": "This method missed our own marks against measurements. In r²SCAN+rVV10, dimers' binding on metals had a median error of 47% (0.09 eV; always guessing the measured median gives 34%), too strong in 6 of 14, with the right sign in 10 of 11 changes over 0.1 eV. Lone atoms' binding, nearly all on metals, had a median error of 26% (0.53 eV; always guessing the measured median gives 15%), too strong in 21 of 26, with the right sign in 48 of 62 changes over 0.1 eV. Whether the flat cluster of six is the lower gave the observed wetting in 50 of 59 pairs, and wrongly said 'wets' in 9 and 'does not wet' in 0, while guessing that metals alone are wetted gets 50. No nitride, silica or passivated face was among these. A search of twice the effort from another seed, on 25 random pairs of this sort, ended over 0.1 eV lower for 8 of 129 structures and as much higher for 1 (by at most 1.2 eV, or 11% of that one's binding against free atoms). It found 6 forms that the first hadn't, and missed 3. With a denser mesh (and a metal one layer thicker) or a wider sheet, the binding per atom of 12 clusters of four against free atoms moved by at most 0.09 eV (2%). Heaped less flat moved by at most 0.11 eV (10% of its mean size), but for one case whose new search missed the lowest heap, by 2.0 eV.", "energies_eV": {"binding per atom, against lone adatoms": {"r²SCAN+rVV10": -0.09, "RPBE": -0.1, "PBEsol": -0.05}, "binding of the last atom, against a lone adatom": {"r²SCAN+rVV10": -0.17, "RPBE": -0.2, "PBEsol": -0.11}, "energy per atom over the bulk metal": {"r²SCAN+rVV10": -0.88, "RPBE": -1.07, "PBEsol": -0.68}, "binding per atom, against free atoms": {"r²SCAN+rVV10": 6.67, "RPBE": 6.05, "PBEsol": 7.35}}, "agreement_on_the_sign": {"binding per atom, against lone adatoms": "all 3 methods agree"}, "forms_not_found": {"heaped": "Of the heaped structures that r²SCAN+rVV10 followed, 2 became flat."}, "structures_in_r²SCAN+rVV10": {"surface_cell_ang": [[11.41, -8.07], [7.61, 10.76]], "flat": {"shape": "a line", "raised_atoms": 0, "distances_between_neighbours_ang": [2.99], "each_atom's_nearest_in_the_slab_ang": ["Ta 2.45, Ta 2.47", "Ta 2.45, Ta 2.47"], "heights_over_the_clean_slab's_highest_atom_but_H_ang": [1.8, 1.8], "largest_move_of_a_slab_atom_but_H_ang": 0.11, "bader_charge_e": -1.8, "atoms'_Hirshfeld_moments_muB": [0.0, 0.0], "moment_of_the_cell_muB": 0.0, "work_function_eV": 4.76, "binding_within_the_cluster_lifted_off_and_frozen_eV": 1.43, "binding_of_that_frozen_cluster_to_the_slab_eV": 11.91, "distance_to_its_periodic_image_ang": 11.7, "atoms_from_its_middle_ang": ["Rh -1.49 -0.03 0.00", "Rh 1.49 0.03 0.00"], "nearest_slab_atoms_ang": ["Ta -2.43 -1.38 -1.81", "Ta 2.42 1.39 -1.81", "Ta -0.46 1.37 -1.76", "Ta 0.44 -1.36 -1.76", "Ta 3.30 -1.33 -1.69", "Ta -3.32 1.34 -1.69"]}}, "lone_adatom": {"binding_against_the_free_atom_eV": {"r²SCAN+rVV10": 6.76, "RPBE": 6.16, "PBEsol": 7.41}, "in_r²SCAN+rVV10": {"each_atom's_nearest_in_the_slab_ang": ["Ta 2.45, Ta 2.45"], "heights_over_the_clean_slab's_highest_atom_but_H_ang": [1.76], "largest_move_of_a_slab_atom_but_H_ang": 0.08, "bader_charge_e": -0.99, "atoms'_Hirshfeld_moments_muB": [0.0], "moment_of_the_cell_muB": 0.0, "work_function_eV": 4.84}}, "free_atom's_unpaired_electrons": {"r²SCAN+rVV10": 3.0, "RPBE": 3.0, "PBEsol": 3.0}, "bulk_metal_cohesive_energy_eV": {"r²SCAN+rVV10": 5.79, "RPBE": 4.99, "PBEsol": 6.68}, "clean_slab_in_r²SCAN+rVV10": {"work_function_eV": 4.99}, "run_times": ["search for a cluster's structures on the learned potential PET-MAD-S v1.6.0, 2 runs (97 to 98 atoms): 99 to 202 s each on 8 vCPUs (Intel Xeon).", "search for a cluster's structures on the learned potential PET-OMat-S v1.0.0, 2 runs (97 to 98 atoms): 89 to 331 s each on 8 vCPUs (AMD EPYC, Intel Xeon).", "relaxation of a cluster on the slab, with no result as it ran out of memory, 10 runs: 760 to 4,789 s each on 16 vCPUs (AMD EPYC, Intel Xeon).", "r²SCAN+rVV10 points of a first look at a cluster (first steps chosen on PET-MAD-S v1.6.0, corrected to them), in the DFT code, 2 runs (97 to 98 atoms): 547 to 1,179 s each on 32 vCPUs (AMD EPYC, Intel Xeon).", "r²SCAN+rVV10 points of a first look at a cluster (first steps chosen on PET-OMat-S v1.0.0, corrected to them), in the DFT code, 6 runs (97 to 98 atoms): 495 to 2,120 s each on 32 vCPUs (AMD EPYC, Intel Xeon).", "relaxation of a cluster on the slab, with no result as it ran out of memory, 2 runs: 708 to 779 s each on 8 vCPUs (AMD EPYC, Intel Xeon).", "r²SCAN+rVV10 points that relax a cluster (first steps chosen on PET-MAD-S v1.6.0, corrected to them), in the DFT code, 2 runs (97 to 98 atoms): 380 to 476 s each on 16 vCPUs (AMD EPYC, Intel Xeon).", "r²SCAN+rVV10 points that relax a cluster (first steps chosen on PET-OMat-S v1.0.0, corrected to them), in the DFT code (98 atoms): 323 s on 8 vCPUs (Intel Xeon).", "r²SCAN+rVV10 points that relax a cluster (first steps chosen on PET-OMat-S v1.0.0, corrected to them), in the DFT code, 2 runs (98 atoms): 6,015 to 6,083 s each on 32 vCPUs (AMD EPYC, Intel Xeon).", "r²SCAN+rVV10 points that relax a cluster, with the search for lower states (first steps chosen on PET-OMat-S v1.0.0, corrected to them), in the DFT code, 2 runs (98 atoms): 2,445 to 9,908 s each on 32 vCPUs (Intel Xeon).", "r²SCAN+rVV10 points that relax a cluster, with the search for lower states, in the DFT code, 2 runs (98 atoms): 1,308 to 6,047 s each on 32 vCPUs (AMD EPYC).", "r²SCAN+rVV10 points that relax a cluster, with the search for lower states (first steps chosen on PET-MAD-S v1.6.0, corrected to them), in the DFT code, 2 runs (97 to 98 atoms): 1,365 to 2,425 s each on 32 vCPUs (AMD EPYC 9755, Intel Xeon).", "RPBE points that relax a cluster, with the search for lower states (first steps chosen on PET-OMat-S v1.0.0, corrected to them), in the DFT code (98 atoms): 1,019 s on 32 vCPUs (AMD EPYC 9755).", "PBEsol points that relax a cluster, with the search for lower states (first steps chosen on PET-OMat-S v1.0.0, corrected to them), in the DFT code (98 atoms): 413 s on 32 vCPUs (Intel Xeon).", "r²SCAN+rVV10 single points of a cluster lifted off its slab, with the search for lower states, in the DFT code (2 atoms): 535 s on 8 vCPUs (Intel Xeon).", "r²SCAN+rVV10 relaxation of a bulk metal in the DFT code, 2 runs (1 atoms): 9 to 12 s each on 8 vCPUs (AMD EPYC).", "r²SCAN+rVV10 relaxation of a clean slab (96 atoms): 1,043 s on 32 vCPUs (AMD EPYC).", "test of whether clusters break a slab's bonds, on the learned potential PET-MAD-S v1.6.0 (100 atoms): 153 s on 4 vCPUs (AMD EPYC).", "test of whether clusters break a slab's bonds, on the learned potential PET-OMat-S v1.0.0 (100 atoms): 105 s on 4 vCPUs (AMD EPYC).", "RPBE relaxation of a bulk metal in the DFT code, 2 runs (1 atoms): 8 to 9 s each on 8 vCPUs (AMD EPYC).", "RPBE relaxation of a clean slab, 2 runs (96 atoms): 118 to 890 s each on 16 vCPUs (AMD EPYC).", "RPBE points that relax a cluster, with the search for lower states (first steps chosen on PET-MAD-S v1.6.0, corrected to them), in the DFT code (97 atoms): 528 s on 32 vCPUs (AMD EPYC).", "PBEsol relaxation of a bulk metal in the DFT code, 2 runs (1 atoms): 8 s each on 8 vCPUs (AMD EPYC).", "PBEsol relaxation of a clean slab, 2 runs (96 atoms): 61 to 796 s each on 16 vCPUs (AMD EPYC).", "PBEsol points that relax a cluster, with the search for lower states (first steps chosen on PET-MAD-S v1.6.0, corrected to them), in the DFT code (97 atoms): 595 s on 32 vCPUs (Intel Xeon).", "r²SCAN+rVV10 single point of a clean slab, with the search for lower states, in the DFT code (96 atoms): 1,718 s on 16 vCPUs (AMD EPYC).", "r²SCAN+rVV10 states of a free atom in the DFT code (1 atoms): 35 s on 8 vCPUs (AMD EPYC).", "RPBE single point of a clean slab, with the search for lower states, in the DFT code (96 atoms): 978 s on 16 vCPUs (AMD EPYC).", "RPBE states of a free atom in the DFT code (1 atoms): 13 s on 8 vCPUs (AMD EPYC).", "PBEsol single point of a clean slab, with the search for lower states, in the DFT code (96 atoms): 1,102 s on 16 vCPUs (AMD EPYC).", "PBEsol states of a free atom in the DFT code (1 atoms): 15 s on 8 vCPUs (AMD EPYC)."]}